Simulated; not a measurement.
{"material": "amorphous Mg₆₃Si₃₇ oxide", "family": "silicate, aluminate and oxynitride glasses", "design": {"Al": 0, "Mg": 63, "Sr": 0, "La": 0, "Y": 0, "Sc": 0, "Ta": 0, "Ti": 0, "nitrogen": 0}, "nominal_atomic_percent": {"Mg": 26.58, "Si": 15.61, "O": 57.81}, "method": "One small cell of this glass, which a learned potential quenched from the melt. r²SCAN in the DFT code relaxed the atoms without spin, in a cell whose volume the potential had set, and HSE06 was run on the result. A gap lies between a cell's highest filled and lowest empty levels at Γ, so tail and defect states count. The formation energy is from the elements' crystals and O₂ and N₂ molecules, with no correction. The quench is many orders of magnitude faster than any real melt's, and the glass has no hydrogen or pores, so a deposited film may be denser or lighter. This composition may crystallise or unmix when it is really melted.", "check_against_measurements": "None of these values has been checked against measurements.", "atoms_in_the_cell": {"Mg": 21, "O": 45, "Si": 12}, "shows_crystalline_order": false, "formation_energy_ev_per_atom": -2.923, "r2scan_gap_ev": 4.145, "hse06_gap_ev": 5.223, "relaxation": {"converged": true, "steps": 4, "energy_change_ev": -0.048, "largest_force_left_ev_per_angstrom": 0.046}, "structure_from_the_learned_potential": {"cubic_cell_side_angstrom": 9.806, "positions_angstrom": {"Mg": [[2.988, 0.207, 7.773], [5.536, 4.654, 6.145], [6.003, 6.568, 9.521], [7.793, 8.655, 1.88], [4.31, 3.689, 8.56], [3.097, 6.692, 4.107], [0.459, 9.738, 9.782], [0.698, 1.572, 2.743], [3.698, 2.777, 3.372], [0.821, 3.986, 9.103], [7.613, 2.113, 6.937], [0.718, 8.344, 3.173], [0.548, 7.734, 7.173], [5.647, 0.617, 9.38], [3.774, 5.232, 1.473], [0.09, 3.492, 5.681], [8.423, 6.979, 4.889], [5.565, 7.766, 6.865], [3.928, 8.271, 1.744], [3.45, 9.65, 4.517], [7.504, 9.759, 4.736]], "O": [[1.379, 9.501, 6.774], [9.14, 8.665, 8.523], [8.734, 4.959, 9.004], [3.936, 6.862, 0.266], [4.004, 0.823, 6.218], [7.325, 8.704, 6.453], [4.823, 6.691, 2.74], [3.868, 8.201, 7.763], [9.699, 9.542, 1.849], [9.494, 8.932, 4.843], [7.388, 0.853, 8.401], [2.214, 8.81, 9.609], [8.178, 3.952, 6.648], [2.346, 5.274, 2.858], [7.125, 7.959, 3.647], [4.614, 0.983, 3.312], [1.584, 0.896, 4.392], [4.93, 3.931, 2.448], [6.562, 5.884, 7.648], [7.327, 0.642, 2.879], [1.318, 4.19, 7.146], [5.99, 2.032, 1.101], [7.589, 4.113, 1.528], [6.364, 8.4, 8.776], [5.498, 4.562, 0.073], [3.714, 1.509, 9.231], [1.032, 1.909, 9.549], [3.88, 5.12, 7.236], [5.568, 2.831, 7.34], [6.507, 1.456, 5.461], [4.458, 3.244, 5.103], [5.536, 9.367, 1.32], [9.032, 6.386, 6.679], [6.465, 5.875, 4.878], [9.794, 6.42, 3.497], [2.02, 6.393, 5.706], [2.637, 8.361, 3.198], [2.46, 2.036, 1.943], [2.74, 3.857, 0.023], [4.756, 7.864, 5.005], [0.38, 3.665, 3.698], [9.357, 1.572, 5.961], [1.876, 6.501, 8.284], [0.183, 5.006, 1.323], [7.7, 6.719, 0.937]], "Si": [[2.325, 5.47, 6.972], [8.445, 5.309, 0.82], [2.535, 2.234, 0.343], [5.855, 0.845, 2.308], [5.794, 7.058, 3.989], [5.079, 2.007, 5.966], [7.654, 9.085, 8.019], [2.993, 7.559, 8.939], [6.032, 3.675, 1.329], [0.557, 0.364, 5.545], [0.728, 5.068, 2.932], [8.097, 5.343, 7.472]]}}, "structure_relaxed_by_dft": {"cubic_cell_side_angstrom": 9.806, "positions_angstrom": {"Mg": [[2.971, 0.217, 7.772], [5.531, 4.647, 6.14], [6.011, 6.569, 9.524], [7.784, 8.674, 1.88], [4.319, 3.696, 8.556], [3.093, 6.69, 4.101], [0.441, 9.746, 9.774], [0.686, 1.573, 2.747], [3.691, 2.745, 3.376], [0.838, 4.013, 9.082], [7.585, 2.115, 6.95], [0.721, 8.34, 3.162], [0.524, 7.735, 7.18], [5.652, 0.617, 9.393], [3.77, 5.216, 1.458], [0.093, 3.475, 5.677], [8.418, 6.945, 4.869], [5.56, 7.779, 6.861], [3.961, 8.269, 1.782], [3.463, 9.636, 4.532], [7.518, 9.769, 4.757]], "O": [[1.375, 9.492, 6.762], [9.126, 8.664, 8.53], [8.748, 4.948, 8.988], [3.917, 6.881, 0.272], [4.005, 0.816, 6.231], [7.324, 8.707, 6.468], [4.837, 6.686, 2.758], [3.867, 8.206, 7.768], [9.704, 9.546, 1.841], [9.502, 8.93, 4.832], [7.389, 0.849, 8.414], [2.187, 8.833, 9.571], [8.177, 3.947, 6.638], [2.34, 5.282, 2.838], [7.127, 7.967, 3.648], [4.624, 0.974, 3.32], [1.59, 0.911, 4.396], [4.921, 3.916, 2.455], [6.573, 5.873, 7.656], [7.348, 0.67, 2.902], [1.333, 4.195, 7.133], [5.984, 2.032, 1.107], [7.584, 4.112, 1.526], [6.352, 8.398, 8.784], [5.485, 4.574, 0.094], [3.713, 1.515, 9.231], [1.04, 1.92, 9.524], [3.882, 5.125, 7.235], [5.565, 2.838, 7.332], [6.491, 1.449, 5.468], [4.421, 3.231, 5.113], [5.593, 9.359, 1.343], [9.034, 6.378, 6.666], [6.472, 5.876, 4.89], [9.8, 6.413, 3.483], [2.037, 6.403, 5.704], [2.64, 8.362, 3.207], [2.443, 2.042, 1.933], [2.746, 3.862, 0.025], [4.758, 7.862, 5.004], [0.386, 3.662, 3.687], [9.348, 1.554, 5.958], [1.866, 6.503, 8.288], [0.186, 4.986, 1.308], [7.718, 6.716, 0.92]], "Si": [[2.332, 5.482, 6.968], [8.451, 5.297, 0.804], [2.527, 2.242, 0.337], [5.878, 0.849, 2.327], [5.809, 7.059, 4.005], [5.066, 2.008, 5.967], [7.642, 9.082, 8.029], [2.976, 7.573, 8.939], [6.026, 3.674, 1.339], [0.561, 0.359, 5.534], [0.73, 5.066, 2.922], [8.098, 5.338, 7.459]]}}, "run_times": ["a learned potential's quench at 7 K/ps in LAMMPS, 4 melts to a run, 4 runs (398 to 401 atoms): 4,139 to 4,222 s each on 4 vCPUs (AMD EPYC).", "a learned potential's quench of 6 small cells in LAMMPS (78 atoms): 227 s on 4 vCPUs (AMD EPYC).", "r²SCAN relaxation, 6 runs (78 to 81 atoms): 19 to 75 s each on 16 vCPUs (Intel Xeon).", "r²SCAN single point, 6 runs (78 to 81 atoms): 8 to 31 s each on 16 vCPUs (AMD EPYC, Intel Xeon).", "HSE06 single point, 6 runs (78 to 81 atoms): 12 to 30 s each on 16 vCPUs (AMD EPYC, Intel Xeon)."]}